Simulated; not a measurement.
{"formula": "Ba2NpO2N2", "space_group": "I4/mmm", "property": "effective masses", "method": {"name": "r²SCAN without spin–orbit coupling or phonons, as the bare bands' conductivity masses, averaged over each edge's carriers at 300 K", "program": "The DFT code and BoltzTraP2 26.3.1", "known_error": "We have no test on magnets or on f bands, whose masses depend strongly on the functional."}, "notes": ["A carrier's mass is the harmonic mean over directions.", "The distance to the next band is the least at one k-point, among the states within 0.1 eV of the edge.", "The moments are held in their order, which a real crystal may have lost at 300 K. Another order, even of nearly the same energy, can halve or double a heavy mass.", "Values are capped at 50 mₑ. A heavier mass is only rough, and the interpolation's noise can make it far too light.", "In reality an actinide's 5f bands are much changed by spin–orbit coupling and by correlation, which are left out, so the figures for any edge that is made of them are only a rough guide.", "The remaining notes are on the crystal's structure and ground state.", "A partly filled 5f shell has several states in r²SCAN, and a calculation can end in one that is up to 0.1 eV per atom above the lowest, with another gap and another ranking of the magnetic orders.", "The ground state's moments on neptunium are the spins alone, without the orbital moments that spin–orbit coupling brings. The real moments on neptunium, and their order, may be quite different, or they may vanish.", "r²SCAN puts the filled 5f levels of neptunium too high and the empty ones too low, so the real gap may be much wider than r²SCAN's.", "With spin–orbit coupling a gap in r²SCAN is usually too narrow, so it needn't be nearer the real one than the gap without.", "r²SCAN can choose the wrong magnetic order, or give one to a crystal that really has none."], "values": {"electron_mass_mₑ": 1.0, "electron_masses_by_direction_mₑ": {"in the ab plane": 0.76, "along c": 4.2}, "electron_density_of_states_mass_mₑ": 1.7, "effective_density_of_conduction_states_at_300_K_per_cm3": 5.5e+19, "distance_to_the_next_conduction_band_of_its_spin_eV": 0.0, "hole_mass_mₑ": 0.47, "hole_masses_by_direction_mₑ": {"in the ab plane": 0.31, "along c": "over 50"}, "hole_density_of_states_mass_mₑ": 1.5, "effective_density_of_valence_states_at_300_K_per_cm3": 4.7e+19, "distance_to_the_next_valence_band_of_its_spin_eV": 0.46}, "structure": {"cell": {"a": 4.241, "c": 13.815}, "sites": [["Ba", "4e", 0, 0, 0.352], ["Np", "2a", 0, 0, 0], ["O", "4e", 0, 0, 0.1575], ["N", "4c", 0, 0.5, 0]], "relaxed_in": "r²SCAN", "starting_structure": "a guess, made by putting other elements into another crystal's structure, and relaxing or resizing it with learned potentials"}, "ground_state": {"method": "r²SCAN", "program": "dft", "energy_above_hull_meV_per_atom": 0, "magnetic_order": "antiferromagnetic"}, "notes_on_the_results": {"notes": ["Holes: 0.31 mₑ in the ab plane and 24000 along c, with a harmonic mean of 0.47. Their density-of-states mass, with all bands and valleys, is 1.51 mₑ. At the edge's own wavevector, the next band of its spin lies 0.62 eV lower. Among the states within 0.1 eV of the edge, that vertical distance falls to about 0.46 eV.", "The magnetic cell is twice as large as the crystal's primitive cell. That folds the bands, so the next band can be the same one, brought from another wavevector."]}, "run_times": {"this_property": ["r²SCAN single point with band energies, 7 runs (14 atoms, 160 k-points, spin-polarised): from 33 s (bands at 42 k-points) to 84 s (bands at 320 k-points) on 16 vCPUs (Intel Xeon), summing to 6.6 min.", "BoltzTraP2, band interpolation and Boltzmann transport (14 atoms, 12 bands, 600 irreducible k-points): 24 s on 4 vCPUs (AMD EPYC).", "Together these used 1.8 vCPU-hours."]}}